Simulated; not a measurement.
{"material": "NbRh3", "structure_type": "space group P6_3/mmc", "space_group": "P6_3/mmc (194)", "method": "Plane-wave PAW DFT, on a perfect, fully ordered crystal. r²SCAN, PBEsol and RPBE each relaxed it at 0 K within its space group, and searched its primitive cell for a lower electronic or magnetic state. Each keeps its own lattice. The main method is r²SCAN, whose lattice and moments any further method takes, with no such search. Spin–orbit coupling is left out unless it's named. The values are thermal means at 295 K over the interpolated bands' Fermi surface, of both spins. ρλ is the resistivity times the mean free path if every state has the same path, and at equal specularity and reflection a lower one usually means that walls and grain boundaries cost less. Its mean is that of the mean conductivity. The ballistic conductance is per area of the named plane. Sheets are counted in the double-zone scheme where the space group sticks bands together. A separate HSE06 run did search for a lower state, and the doubts give its result. These values have no lab check of their own.", "conventional_cell_by_method": {"r²SCAN": {"a_A": 5.5035, "c_A": 4.4094}, "PBEsol": {"a_A": 5.4713, "c_A": 4.3879}, "RPBE": {"a_A": 5.5714, "c_A": 4.4607}}, "primitive_cell_in_r²SCAN": {"vectors_A": [[5.5035, 0.0, 0.0], [-2.7517, 4.7662, 0.0], [0.0, 0.0, 4.4094]], "fractional_sites": [["Nb", 0.3333, 0.6667, 0.25], ["Nb", 0.6667, 0.3333, 0.75], ["Rh", 0.8358, 0.6715, 0.25], ["Rh", 0.3285, 0.1642, 0.25], ["Rh", 0.8358, 0.1642, 0.25], ["Rh", 0.1642, 0.3285, 0.75], ["Rh", 0.6715, 0.8358, 0.75], ["Rh", 0.1642, 0.8358, 0.75]]}, "by_method": {"r²SCAN": {"rho_lambda_1e-16_ohm_m2": {"along a": 9.89, "along c": 8.11, "mean": 9.22}, "ballistic_conductance_1e15_S_m2": {"(0001)": 0.809, "(10-10)": 0.739, "(11-20)": 0.735, "(10-11)": 0.862, "mean over all planes": 0.814}, "area_of_both_spins_per_A2": 33.2, "mean_speed_1e5_m_s": 5.5, "states_per_eV_and_atom": 0.588}, "PBEsol": {"rho_lambda_1e-16_ohm_m2": {"along a": 9.87, "along c": 7.99, "mean": 9.15}, "ballistic_conductance_1e15_S_m2": {"(0001)": 0.82, "(10-10)": 0.743, "(11-20)": 0.738, "(10-11)": 0.869, "mean over all planes": 0.819}, "area_of_both_spins_per_A2": 33.4, "mean_speed_1e5_m_s": 5.39, "states_per_eV_and_atom": 0.592}, "RPBE": {"rho_lambda_1e-16_ohm_m2": {"along a": 10.0, "along c": 8.3, "mean": 9.38}, "ballistic_conductance_1e15_S_m2": {"(0001)": 0.791, "(10-10)": 0.728, "(11-20)": 0.724, "(10-11)": 0.846, "mean over all planes": 0.8}, "area_of_both_spins_per_A2": 32.6, "mean_speed_1e5_m_s": 5.0, "states_per_eV_and_atom": 0.662}, "r²SCAN with spin–orbit coupling": {"rho_lambda_1e-16_ohm_m2": {"along a": 9.96, "along c": 8.34, "mean": 9.35}, "ballistic_conductance_1e15_S_m2": {"(0001)": 0.791, "(10-10)": 0.734, "(11-20)": 0.729, "(10-11)": 0.847, "mean over all planes": 0.802}, "area_of_both_spins_per_A2": 32.7, "mean_speed_1e5_m_s": 5.39, "states_per_eV_and_atom": 0.59}, "LAK": {"rho_lambda_1e-16_ohm_m2": {"along a": 9.85, "along c": 8.06, "mean": 9.17}, "ballistic_conductance_1e15_S_m2": {"(0001)": 0.813, "(10-10)": 0.743, "(11-20)": 0.739, "(10-11)": 0.867, "mean over all planes": 0.818}, "area_of_both_spins_per_A2": 33.3, "mean_speed_1e5_m_s": 5.51, "states_per_eV_and_atom": 0.59}, "TASK": {"rho_lambda_1e-16_ohm_m2": {"along a": 9.52, "along c": 7.93, "mean": 8.92}, "ballistic_conductance_1e15_S_m2": {"(0001)": 0.832, "(10-10)": 0.766, "(11-20)": 0.763, "(10-11)": 0.888, "mean over all planes": 0.841}, "area_of_both_spins_per_A2": 34.3, "mean_speed_1e5_m_s": 5.68, "states_per_eV_and_atom": 0.59}, "HSE06": {"rho_lambda_1e-16_ohm_m2": {"along a": 10.4, "along c": 8.15, "mean": 9.53}, "ballistic_conductance_1e15_S_m2": {"(0001)": 0.799, "(10-10)": 0.705, "(11-20)": 0.701, "(10-11)": 0.839, "mean over all planes": 0.787}, "area_of_both_spins_per_A2": 32.1, "mean_speed_1e5_m_s": 6.59, "states_per_eV_and_atom": 0.47}}, "mean_rho_lambda": {"range_across_methods_as_percent_of_their_mean": 6.6, "over_copper's_in_the_same_functional": {"r²SCAN": 1.4, "PBEsol": 1.4, "RPBE": 1.36, "r²SCAN with spin–orbit coupling": 1.42, "LAK": 1.39, "TASK": 1.36, "HSE06": 1.45}}, "sheets_in_r²SCAN_at_0_K_with_at_least_1_percent_of_the_area": [{"copies": 1, "form": "open", "percent_of_the_area": 42.0, "mean_speed_1e5_m_s": 4.82}, {"copies": 1, "form": "open", "percent_of_the_area": 37.0, "mean_speed_1e5_m_s": 5.93}, {"copies": 2, "form": "closed, around holes", "percent_of_the_area": 8.5, "mean_speed_1e5_m_s": 6.52}, {"copies": 2, "form": "closed, around holes", "percent_of_the_area": 6.3, "mean_speed_1e5_m_s": 6.76}, {"copies": 4, "form": "closed, around electrons", "percent_of_the_area": 5.3, "mean_speed_1e5_m_s": 4.16}], "percent_of_the_projected_states_within_0.1_eV_of_the_Fermi_level_in_r²SCAN": {"Nb s": 2, "Nb p": 1, "Nb d": 13, "Rh s": 5, "Rh p": 4, "Rh d": 75}, "notes_on_the_results": {"doubts": ["In HSE06 the program warned of a possible lower state, with a gap or unpaired spins, though true metals can get that warning too. A search of the primitive cell found none."]}, "run_times": ["r²SCAN relaxation of the crystal, with a search for lower electronic states, in the DFT code (8 atoms): 48 s on 32 vCPUs (AMD EPYC).", "PBEsol relaxation of the crystal, with a search for lower electronic states, in the DFT code (8 atoms): 43 s on 32 vCPUs (Intel Xeon).", "RPBE relaxation of the crystal, with a search for lower electronic states, in the DFT code (8 atoms): 53 s on 32 vCPUs (AMD EPYC).", "r²SCAN Fermi surface, in the DFT code (8 atoms): 22 s on 16 vCPUs (AMD EPYC).", "PBEsol Fermi surface, in the DFT code (8 atoms): 8 s on 16 vCPUs (AMD EPYC 9R45).", "RPBE Fermi surface, in the DFT code (8 atoms): 25 s on 16 vCPUs (Intel Xeon).", "r²SCAN with spin–orbit coupling Fermi surface, in the DFT code (8 atoms): 62 s on 16 vCPUs (Intel Xeon).", "LAK Fermi surface, in the DFT code (8 atoms): 11 s on 16 vCPUs (AMD EPYC 9R45).", "TASK Fermi surface, in the DFT code (8 atoms): 18 s on 16 vCPUs (Intel Xeon).", "HSE06 Fermi surface, in the DFT code (8 atoms): 37 s on 16 vCPUs (AMD EPYC).", "HSE06 Fermi surface after a search for lower electronic states, in the DFT code (8 atoms): 505 s on 16 vCPUs (Intel Xeon)."]}